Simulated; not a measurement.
{"reaction": "MoF6 + GeH3 → MoF5 + GeH3F", "what": "Abstraction in the gas: GeH3 takes F from Mo.", "about": "One reaction of two uncharged molecules in the gas. The first is a precursor for atomic layer or chemical vapour deposition, a fragment of one or the product of its earlier exchanges, and the other a co-reactant, etchant, by-product or radical that it may meet. Such reactions run where doses overlap, and are only analogues of those on a surface. The reaction was listed by rule, so the same pair may react faster in another way, and its molecules may never have been made. Each is taken as a monomer, though some, such as BH3 and many of Al's, dimerise. Formulas show which atoms are joined, and no multiple bonds.", "method": {"program": "PySCF 2.15.1, in Gaussian basis sets with density fitting. Elements beyond Kr have scalar-relativistic core potentials, and lighter ones no relativity.", "search": "The learned potential OrbMol-v2 searched each molecule's shapes, conformers and spins. It sought the path from random guesses with the bonds half made, and by drawing the free molecules together, and followed each saddle down on both sides. Isomers of one complex are taken to interconvert freely.", "structures": "The lowest few forms of each molecule and the lowest path's saddles were relaxed in ωB97X-D3(BJ), in def2-TZVP with def2-SVP on C and H. So were that path's intermediates, and the reactants' complex and the deepest one where the potential binds them by over 34 kJ/mol, in one whole spin. That functional also gave the harmonic vibrations (by finite differences), the dipoles, the Mayer bond orders and the Hirshfeld charges, whose free atoms are spherical, spin-restricted Hartree–Fock ones.", "energies": "Single points on those structures in def2-TZVPD, with no counterpoise correction. ωB97M-V is the main method, and each molecule has the spin that is lowest in it. Open shells are unrestricted, and so is a singlet saddle, pair's complex or molecule with a partly filled d shell, where ωB97X-D3(BJ) finds that lower. Those states were tested for stability only in that functional, from which the others start. The d⁰ molecules of Cr, Ru and Os were tested too, unless a doubt says otherwise, but are taken as open shells only where all four functionals prefer that by 8 kJ/mol or more, since exact exchange favours it. Other singlet molecules are restricted and untested. r²SCAN has no exact exchange, and usually puts barriers too low. Spin–orbit coupling is left out, but for the levels of free O, OH and halogen atoms, which are from separate first-order PBE0 runs in our DFT code.", "CCSD(T)": "On restricted Hartree–Fock orbitals with a frozen core, in def2-TZVPP, plus MP2's change on going to def2-QZVPP. It isn't extrapolated to a complete basis. Transition metals' outer s and p shells, and the d shells of Ga to Br and In to I, are correlated in these valence bases with no counterpoise correction, which overbinds their saddles and complexes (by up to 26 kJ/mol, or 39%, in a few tests in MP2).", "thermal_terms": "Ideal gases at 1 bar, of rigid rotors with unscaled harmonic vibrations, each in one conformer. The entropy of modes under about 100 cm⁻¹ is damped by Grimme's formula. All the methods share these terms.", "rates": "Transition-state theory from the free reactants over each saddle, with Eckart's tunnelling. That is in series with their meeting, as hard spheres 5 Å across, and with the products' parting, by detailed balance with such a meeting (or for a single product, with its falling apart at kT/h). They're forward rates, in the limit of high pressure, with any complex in a steady state. An error of 10 kJ/mol changes one eightfold at 300 °C. The shared entropies' error can be tenfold too, and isn't in the spread."}, "known_errors": ["Against measurements on small molecules, ωB97M-V missed three of our five marks. Its reaction enthalpies are off by 7 kJ/mol on average (8%) in 27 cases with no transition metal, which passed, and by 20 (24%) in 14 with one, which missed. Its 16 rates of abstraction are off threefold on average, which passed. Its 12 other rates are off twentyfold, and their changes between like cases by 106%, which missed. The worst are its only two of transition metals: Ti(NMe2)4 with NH3 is ten million times too slow, for no known reason, and Fe(CO)4 with H2, which changes spin, 20,000 times too fast. Its 20 activation energies are off by 7 kJ/mol (42%), which missed. In that order CCSD(T), which lacks that Ti case, is off by 6%, 16%, elevenfold, eightfold and 21%. Four more cases have no calculated rate. Nearly all the rates are of silanes and germanes, and none is of Mo, W, Ru, Rh or Ir, nor of an exchange between centres, a silylation, an addition to an oxo or a transfer of O.", "In 47 random cases with a rate, most of them small, a separate search from other random starts gave one over ten times higher in 1 (2%), by 300,000 times, and over ten times lower in 2.", "DFT refines only the potential's lowest saddle for a stage, unless that fails. "], "molecules": {"MoF6": {"spin": "singlet", "reacting_bonds": ["Mo–F 1.82 Å, order 0.97"], "charges_e": ["Mo +1.15"], "dipole_D": 0.0, "symmetry_number": 24}, "GeH3": {"spin": "doublet", "dipole_D": 0.02, "symmetry_number": 3}, "MoF5": {"spin": "doublet", "charges_e": ["Mo +1.08"], "dipole_D": 0.73, "symmetry_number": 2}, "GeH3F": {"spin": "singlet", "reacting_bonds": ["Ge–F 1.75 Å, order 0.92"], "charges_e": ["Ge +0.41"], "dipole_D": 2.18, "symmetry_number": 3}}, "reaction_enthalpy_at_298_K_kJ_mol": {"ωB97M-V": -183.5, "PW6B95-D3(BJ)": -175.6, "PBE0-D3(BJ)": -162.0, "r²SCAN-D4": -107.6, "CCSD(T)": -176.8, "range": "75.9 kJ/mol, 47% of their mean size", "signs": "agree"}, "of_which_zero_point_kJ_mol": 4.7, "reaction_entropy_at_298_K_J_mol_K": 35.7, "ωB97M-V_reaction_free_energy_at_1_bar_kJ_mol": {"100 °C": -196.6, "200 °C": -199.8, "300 °C": -202.8, "400 °C": -205.7}, "paths": [{"whole_spin": "doublet", "tries": 72, "path": "The lowest found. A lower one may exist.", "stages": [{"no_barrier": "On the potential the free reactants can fall together into the products' complex with no barrier. ωB97X-D3(BJ) single points at 16 places on that approach, from +5 to -278 kJ/mol over those molecules in their lowest spins, show none over 4 kJ/mol, though one between two of them wouldn't show, and that functional and basis tend to bind more than ωB97M-V does."}], "lowest_complexes_found": [{"what": "the products' complex", "enthalpy_over_the_free_reactants_at_298_K_kJ_mol": {"ωB97M-V": -255.9, "PW6B95-D3(BJ)": -243.1, "PBE0-D3(BJ)": -223.4, "r²SCAN-D4": -177.2, "range": "78.7 kJ/mol, 35% of their mean size", "signs": "agree"}, "entropy_at_298_K_J_mol_K": -114.0, "parting": ["Mo–F 2.19 Å, order 0.27"], "forming": ["Ge–F 1.82 Å, order 0.64"], "charge_on_the_first_reactants_atoms_e": -0.37, "spin_on_them": 1.0}]}], "rates": {"no_saddle": "The methods enter only by the reaction's free energy, so their agreement says nothing of the rate's error.", "°C": [100, 200, 300, 400], "log10_rate_constant_cm3_per_molecule_and_s": {"hard spheres": [-9.5, -9.5, -9.4, -9.4]}, "ωB97M-V_log10_chance_per_collision": [0.0, 0.0, 0.0, 0.0], "ωB97M-V_limited_at_300_°C_by": "the reactants' meeting, so this is only a ceiling, and the need to line up can make the real rate far lower"}, "run_times": ["search over shapes, conformers and spins, with the learned potential OrbMol-v2, 4 runs (4 to 7 atoms): 11 to 24 s each on 4 vCPUs (AMD EPYC, Intel Xeon).", "ωB97X-D3(BJ) relaxations and vibrations, and single points in four functionals, in PySCF (7 atoms): 222 s on 8 vCPUs (Intel Xeon).", "ωB97X-D3(BJ) relaxations and vibrations, and single points in four functionals, in PySCF, 2 runs (4 to 5 atoms): 32 to 65 s each on 4 vCPUs (AMD EPYC, Intel Xeon).", "ωB97X-D3(BJ) relaxations and vibrations, and single points in four functionals, in PySCF (6 atoms): 1,001 s on 16 vCPUs (AMD EPYC).", "search for a reaction's path, with the learned potential OrbMol-v2 (11 atoms): 147 s on 16 vCPUs (AMD EPYC).", "ωB97X-D3(BJ) single points along a path, in PySCF (11 atoms): 2,557 s on 8 vCPUs (AMD EPYC).", "ωB97X-D3(BJ) relaxation of a complex, its vibrations, and single points in four functionals, in PySCF (11 atoms): 2,098 s on 8 vCPUs (AMD EPYC).", "CCSD(T) in a triple-zeta basis, and MP2 in that and a quadruple-zeta one, in PySCF, 2 runs (6 to 7 atoms): 585 to 2,412 s each on 16 vCPUs (AMD EPYC).", "CCSD(T) in a triple-zeta basis, and MP2 in that and a quadruple-zeta one, in PySCF, 2 runs (4 to 5 atoms): 47 to 65 s each on 4 vCPUs (AMD EPYC, Intel Xeon)."]}